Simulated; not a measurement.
{"formula": "SrMg3(P2O7)2", "space_group": "P2_1/c", "property": "elastic stiffness", "method": {"name": "r²SCAN, from the stresses under strains of about 1% with the atoms relaxed, at 0 K", "program": "dft", "known_error": "In our tests of r²SCAN on semiconductors and insulators without moments, the bulk modulus was typically 6% from the measured one (167 crystals), and the shear modulus 4%, mostly too high (57)."}, "notes": ["The constants are the independent ones, in Voigt's notation, with x along a and y in the plane of a and b.", "The first three moduli are a polycrystal's, as Hill's means of Reuss's and Voigt's bounds, and they give the sound speeds and the Debye temperature. The hydrostatic bulk modulus is a single crystal's, in the limit of zero pressure. The minimum conductivity is Cahill's estimate of what vibrations alone would carry in the same solid fully disordered, at high temperature, and isn't the crystal's.", "An elastically stable crystal can still have unstable vibrations.", "The remaining notes are on the crystal's structure and ground state.", "The gap in r²SCAN is typically 20 to 30% too narrow, by our tests."], "structure": {"cell": {"a": 7.48, "b": 7.68, "c": 9.501, "beta": 112.17}, "sites": [["Sr", "2a", 0, 0, 0], ["Mg", "2b", 0.5, 0, 0], ["Mg", "4e", 0.3157, 0.124, 0.4719], ["P", "4e", 0.1046, 0.0586, 0.7015], ["P", "4e", 0.3873, 0.7048, 0.194], ["O", "4e", 0.0981, 0.5203, 0.8074], ["O", "4e", 0.1271, 0.1794, 0.5841], ["O", "4e", 0.1799, 0.6302, 0.1771], ["O", "4e", 0.2337, 0.1174, 0.8641], ["O", "4e", 0.3442, 0.6231, 0.6111], ["O", "4e", 0.4712, 0.5771, 0.1129], ["O", "4e", 0.4964, 0.711, 0.3648]], "relaxed_in": "r²SCAN", "starting_structure": "a guess, made by putting other elements into another crystal's structure, and relaxing or resizing it with learned potentials"}, "values": {"bulk_modulus_GPa": 94.1, "shear_modulus_GPa": 58.7, "young_modulus_GPa": 146, "poisson_ratio": 0.24, "elastically_stable": true, "elastic_constants_GPa": {"C11": 156, "C12": 53.1, "C13": 63.0, "C22": 146, "C23": 57.1, "C33": 213, "C44": 60.9, "C55": 60.7, "C66": 61.3, "C15": -2.4, "C25": 6.7, "C35": 7.3, "C46": -5.5}, "density_g_per_cm3": 3.34, "hydrostatic_bulk_modulus_GPa": 92.6, "bulk_modulus_bounds_GPa": [92.6, 95.7], "shear_modulus_bounds_GPa": [58.0, 59.3], "universal_anisotropy_index": 0.15, "bulk_over_shear_modulus": 1.6, "young_moduli_along_x_y_z_GPa": [127, 120, 177], "linear_compressibilities_along_x_y_z_per_TPa": [3.9, 4.56, 2.34], "longitudinal_sound_speed_km_per_s": 7.18, "transverse_sound_speed_km_per_s": 4.19, "mean_sound_speed_km_per_s": 4.65, "debye_temperature_K": 613, "minimum_lattice_thermal_conductivity_W_per_m_K": 1.7}, "ground_state": {"method": "r²SCAN", "program": "dft", "energy_above_hull_meV_per_atom": 0, "magnetic_order": "none"}, "run_times": {"this_property": ["r²SCAN relaxation in a fixed cell for the elastic constants, 9 runs (44 atoms, 36 k-points): from 22 s (2 steps) to 51 s (6 steps) on 16 vCPUs (Intel Xeon), summing to 6.2 min."]}}